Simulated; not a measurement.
{"property": "local vibrational modes of a defect", "host": "wurtzite GaN", "formula": "GaN", "defect": "Sc on a site of Ga paired with an interstitial N", "symbol": "Sc_Ga–N_i", "charge": "+2", "space_group_of_the_host": "P6_3mc", "series": ["Local modes of an interstitial N paired with another defect, in wurtzite GaN", "Local modes of Sc_Ga–N_i in wurtzite GaN, by charge", "Local modes of Sc_Ga–N_i(+2) across hosts"], "method": "Every value is calculated by DFT, and not measured, in the plane-wave PAW program VASP 6.6.1, and is in the meta-GGA r²SCAN unless it's under another method's name. The cell has 72 sites, on the lattice of r²SCAN in our DFT code, with one mean-value k-point, a cutoff of 500 eV and the PAW files Ga_d_GW, N_GW_new and Sc_sv_GW. Its charge has a uniform background, and its forces no correction for that. Each run began with a rough one in PBEsol, from neutral atoms, whose mismatch in charge can set off a BRMIX warning there. The form and spin that it starts from were the lowest at this charge in HSE06, in a search of many sites, shapes and spins in our DFT code, on an earlier build, in which this charge is stable for some Fermi levels. That leaves out states whose carrier spreads into the host's bands. Such a search misses a lower form in about 4% of cases. r²SCAN relaxed that start, and moved the light atom (N#1) by ±0.02 Å along three axes. The other force constants began as the perfect supercell's in r²SCAN, with guessed springs for new bonds. Those that a local mode needs were then calculated, by further moves along it, until at least 95% of it lay along calculated moves. That analysis is by our own code. To compare methods, the screened hybrid HSE06 and the GGAs PBEsol and RPBE were each set to relax the defect in that cell, and to move it there along the highest of those modes, up to three (only the highest of a degenerate set), allowing for a small change in their shape. All keep that one lattice. Each method's own would change its values. There is no dispersion term, spin–orbit coupling, temperature or zero-point expansion of the lattice.", "lab_check": "For modes of heavier atoms, r²SCAN passed a check against 45 measured lines in semiconductors, with none in an oxide. It found no mode for one. Its harmonic values of the rest were 2.0% off on average and 9% at worst, and its changes between defects in one host were 8% off, with the right sign in 269 of the 270 that were over 3%. HSE06 was about 2% off, and PBEsol and RPBE 3 to 4% too low. Over both H and heavier atoms, 45 isotope shifts were 4.6% off. Most of the measured lines were read in abstracts, reviews and tables, and no mode in a gap of the host's bands was among them.", "known_error": "In 95 defects in oxides, nitrides and other crystals with wide gaps, a cell of about twice this size changed local modes by 0.5% on average and 2.6% at most, but for one that relaxed otherwise. A 2×2×2 k-mesh changed those of about 120 defects by 0.2% on average and 3% at most. Harder PAW files at 950 eV changed 115 defects' modes by 0.5% on average and 7% at most. Moving every atom changed three defects' by at most 0.2%. A mode near a band's edge can count as local in one cell and not in another, and one can be missed if it's weakly localised, above all in a gap, or if it lies mostly on a displaced neighbour. Under 1,000 cm⁻¹ HSE06's values, which come from its forces, are now and then rough. ", "definitions": "A local mode here lies outside the perfect crystal's phonon bands (over 1% above their top, or in a gap and 2.5% clear of them), and has at least 30% of its kinetic energy on the light atoms and their neighbours. The defect's other atoms may have modes of their own, which are given apart, and only where they were calculated and lie over 2% above the bands. The point group is that of the atoms within about 3 Å of the defect, to 0.05 Å. Modes that it makes degenerate are given as one, at their mean, since the cell's shape and its k-points can split them, and can lower the point group too. Wavenumbers are harmonic unless they're called anharmonic, and are for each element's commonest isotope. Whether a mode shows in infrared absorption or Raman scattering isn't calculated. A light atom's force constants and own wavenumbers are with every other atom held, along its three principal axes, and aren't lines of a spectrum. Its quartiles are those of the wavenumbers among which its kinetic energy along that axis is shared once all atoms move. Inside the host's bands these are rough, since they rest mostly on the perfect crystal's force constants, and are no sharp lines. A small v is a vacancy.", "notes": ["In the search this charge was not stable in r²SCAN, so it may not occur in equilibrium."], "structure_in_r²SCAN": {"shape": "One Sc lies 0.59 Å from a 4-fold site of Ga, with 6 N at 2.01 to 2.52 Å. One N lies 0.67 Å from a 4-fold site of N, with 1 N at 1.18 Å, 1 Ga at 2.02 Å and 1 Sc at 2.32 Å. Those two atoms are 2.32 Å apart. Of the host's other atoms, these have drawn apart: Ga–N from 1.95 to 2.93 Å and Ga–N from 1.95 to 2.54 Å.", "point_group": "Cs", "atoms_Å": {"N#1": "0.000 0.000 0.000", "N#2": "-0.617 1.006 0.010", "Ga#3": "1.597 -0.610 1.069", "Sc#4": "-0.299 0.502 -2.232"}, "largest_force_left_eV/Å": 0.008}, "electrons_in_r²SCAN": {"net_spin_μB": 1, "moments_in_the_atoms'_spheres_μB": {"N#1": 0.27, "N#2": 0.27}, "least_gap_within_one_spin_at_the_k_point_eV": 1.32, "energies_of_other_net_spins_above_it_unrelaxed_eV": {"3 μB": 1.9}}, "top_of_the_host's_phonon_bands_in_r²SCAN": "742 cm⁻¹, from the force constants of a perfect cell of 156 sites. Those lack the long-range field of the longest longitudinal optical waves, which may lie higher, or in a gap. Without that field a gap among the optical bands can also close, and a mode in it then isn't listed.", "local_modes": [{"r²SCAN_wavenumber_cm⁻¹": 1858, "degeneracy": 1, "lies": "150% above the host's phonon bands", "motion": "It mainly stretches N#2–N#1.", "shares_of_its_kinetic_energy": {"N#1": 0.5, "N#2": 0.5}, "moves_for_a_longest_of_1": {"N#1": "0.54 -0.84 0.01", "N#2": "-0.50 0.86 0.02"}, "changes_of_bonds_with_those_moves": {"N#1–N#2": 2.0, "N#1–Ga#3": -0.68, "N#1–Sc#4": 0.27}, "direction_of_N#1's_move": "90° from the c axis", "isotopes_in_r²SCAN": [{"change": "¹⁵N in place of ¹⁴N at N#1", "wavenumber_cm⁻¹": 1827, "shift_cm⁻¹": -31.1}, {"change": "¹⁵N in place of ¹⁴N at N#2", "wavenumber_cm⁻¹": 1827, "shift_cm⁻¹": -31.0}], "by_method_cm⁻¹": {"r²SCAN": 1858, "HSE06": 1997, "PBEsol": 1789, "RPBE": 1777}, "methods'_range_as_%_of_their_mean": 11.9}, {"r²SCAN_wavenumber_cm⁻¹": 464, "degeneracy": 1, "lies": "in the gap between the host's phonon bands, from 342 to 538 cm⁻¹", "shares_of_its_kinetic_energy": {"N#1": 0.47, "N#2": 0.4, "Ga#3": 0.04}, "moves_for_a_longest_of_1": {"N#1": "-0.59 0.30 -0.75", "N#2": "0.01 0.67 0.64", "Ga#3": "0.10 -0.05 0.08"}, "changes_of_bonds_with_those_moves": {"N#1–Ga#3": 1.09, "N#1–Sc#4": -0.89}, "direction_of_N#1's_move": "42° from the c axis", "isotopes_in_r²SCAN": [{"change": "¹⁵N in place of ¹⁴N at N#1", "wavenumber_cm⁻¹": 456, "shift_cm⁻¹": -7.1}, {"change": "¹⁵N in place of ¹⁴N at N#2", "wavenumber_cm⁻¹": 458, "shift_cm⁻¹": -6.0}], "by_method_cm⁻¹": {"r²SCAN": 464, "HSE06": 444, "PBEsol": 463, "RPBE": 462}, "methods'_range_as_%_of_their_mean": 4.3}, {"r²SCAN_wavenumber_cm⁻¹": 392, "degeneracy": 1, "lies": "in the gap between the host's phonon bands, from 342 to 538 cm⁻¹", "shares_of_its_kinetic_energy": {"N#2": 0.39, "N#1": 0.36, "Sc#4": 0.09, "Ga#3": 0.04}, "moves_for_a_longest_of_1": {"N#1": "0.31 0.27 0.86", "N#2": "0.40 0.28 0.87", "Ga#3": "-0.12 0.03 -0.08", "Sc#4": "-0.06 -0.02 -0.26"}, "changes_of_bonds_with_those_moves": {"N#1–Ga#3": -0.77, "N#1–Sc#4": 1.07}, "direction_of_N#1's_move": "26° from the c axis", "isotopes_in_r²SCAN": [{"change": "¹⁵N in place of ¹⁴N at N#1", "wavenumber_cm⁻¹": 387, "shift_cm⁻¹": -4.9}, {"change": "¹⁵N in place of ¹⁴N at N#2", "wavenumber_cm⁻¹": 387, "shift_cm⁻¹": -5.3}], "by_method_cm⁻¹": {"r²SCAN": 392, "HSE06": 373, "PBEsol": 387, "RPBE": 389}, "methods'_range_as_%_of_their_mean": 5.1}], "light_atoms_in_r²SCAN": [{"atom": "N#1", "neighbours_Å": {"N#2": 1.18, "Ga#3": 2.016, "Sc#4": 2.307}, "principal_axes": [{"axis": "-0.54 0.84 -0.02", "force_constant_eV/Å²": 92.4, "own_wavenumber_cm⁻¹": 1340, "quartiles_cm⁻¹": [300, 1860, 1860]}, {"axis": "0.33 0.24 0.91", "force_constant_eV/Å²": 7.76, "own_wavenumber_cm⁻¹": 388, "quartiles_cm⁻¹": [300, 390, 460]}, {"axis": "0.77 0.49 -0.41", "force_constant_eV/Å²": 2.71, "own_wavenumber_cm⁻¹": 229, "quartiles_cm⁻¹": [190, 220, 250]}]}], "bonds_by_method_Å": {"N#1–N#2": {"r²SCAN": 1.18, "HSE06": 1.167, "PBEsol": 1.191, "RPBE": 1.194}}, "host_crystal": {"primitive_cell_Å": ["3.1839 0.0000 0.0000", "-1.5920 2.7574 0.0000", "0.0000 0.0000 5.1846"], "supercell_matrices": {"72 sites": [[-2, 1, 1], [2, -1, 1], [3, 3, 1]]}}, "run_times": ["r²SCAN relaxation, force constants and local modes, in VASP, in the small cell (73 atoms): 5,504 s on 16 vCPUs (Intel Xeon).", "HSE06 relaxation and displacements, in VASP, in the small cell (73 atoms): 7,668 s on 32 vCPUs (AMD EPYC).", "PBEsol relaxation and displacements, in VASP, in the small cell (73 atoms): 1,379 s on 16 vCPUs (AMD EPYC).", "RPBE relaxation and displacements, in VASP, in the small cell (73 atoms): 1,168 s on 16 vCPUs (Intel Xeon).", "r²SCAN single point at another spin, in VASP, in the small cell (73 atoms): 146 s on 16 vCPUs (AMD EPYC)."]}